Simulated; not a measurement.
{"material": "P4₃2₁2 Y₂Ge₂O₇(001) on P-4m2 HgCdTe₂(001) [zincblende (100)]", "family": "junctions of semiconductors and insulators", "design": {"substrate": "HgCdTe2", "film": "Y2Ge2O7", "fit": 1}, "method": "One abrupt interface between two stoichiometric slabs in vacuum, at 0 K, with the film strained to the substrate. Indices are on the axes of each space group's standard setting. Each crystal was relaxed beforehand in r²SCAN+rVV10 in VASP. The learned potential PET-MAD ranked its faces and endings, and with D3 chose the arrangement, and but for magnetic metals and some other magnets set the film's thinning and inner displacements and each slab's far face, which DFT holds as they are. r²SCAN+rVV10 in our DFT code (PAW, 480 eV, dipole correction) relaxed up to 6 Å on each side of the interface, and the same atoms of each slab alone, for up to three pairs of endings. The values are those of the pair with the highest work of separation less the cost of its two cuts, which is the potential's less what the bare slabs gain in DFT. That pair's bare film is then compared, by its shape, with a table, made once beforehand, of the substrates that this library's calculations relaxed for the same cut of its face. Here the most like of them lies clearly above the lowest in a cell that tiles this one, of those with no more paired anions. So the film is also started from that lowest slab, strained to fit, and relaxed and run in the same way as the search's. It ends 0.25 J/m² lower, so the work of separation, the film's bare levels and the dipole are that film's. The field that carries the film's band edges to the interface in the joined cell is still fitted with the search's own film. Band edges are those of the unstrained bulk crystals in HSE06, plus any spin–orbit shift, lined up by the atoms' potentials in each slab's middle, and followed to the interface along any field there. The spin–orbit shifts of HgCdTe₂ are HSE06's own, on that build. They're how far the whole zone's edges move, against the mean potential, when the coupling is turned on. The spin–orbit shifts of Y₂Ge₂O₇ are from r²SCAN in VASP.", "check_against_measurements": {"summary": "The valence offsets were compared with published measurements on 103 pairs, whatever face was measured, and the conduction offsets on 40, many of them derived from measured gaps. They were 0.91 and 0.93 eV off (root mean square). Half of the valence offsets were within 0.38 eV, but 19 missed by over 1 eV, and the worst by 3.9 eV. Sorted afterwards, those with a face that is said to be made neutral by a partly filled plane, or with a warning of a field, did no better than predicting no change, and those with a gap of over 6 eV were about 1.2 eV off. The work and the dipole are unchecked. About a fifth of the library was added after this comparison: most of its magnets, ordered alloys and semimetals, every crystal of over 24 atoms, and those with Pr, Nd or a noble gas.", "properties": {"valence offset": {"bar": "missed, with a mean error in a change of 0.92 eV, against a bar of 0.35 and 1.76 for predicting no change", "least_change_taken_as_resolved": "0.95 eV"}, "conduction offset": {"bar": "missed, with a mean error in a change of 0.70 eV, against a bar of 0.35 and 1.42 for predicting no change", "least_change_taken_as_resolved": "0.95 eV"}}}, "warnings": ["Under this face, HgCdTe₂'s ordered cell has planes with unlike shares of Hg and Cd, where a random alloy's are alike. So its bare levels and the values belong to this ordering and ending, and needn't be the alloy's.", "HgCdTe₂ is a small ordered cell, which stands for a crystal whose mixed atoms are usually disordered. Its gap and band edges may differ from a random one's by a few tenths of an eV.", "Only those faces of Y₂Ge₂O₇ that have small cells were tried, so it may have one of lower energy.", "Nothing tests how far the two crystals would react in time, or whether this interface could be grown. Other faces, endings or oxygen contents can give very different values."], "caution": "Some of these results are doubtful; see the notes after them.", "substrate": {"formula": "HgCdTe2", "space_group": "P-4m2", "lattice_lengths_A": [4.609, 4.609, 6.555], "face": "(001)", "cells_in_the_ending": 2, "outer_planes_before_relaxing": "Hg, Te₂ at 1.6 Å", "on_the_relaxed_bare_face": "each element's outermost atom lies at a depth of 0.0 Å for Hg, 0.1 Å for Te and 1.8 Å for Cd", "hse06_gap_eV": 0.38, "r2scan_rvv10_gap_without_spin_orbit_coupling_eV": 0.29, "spin_orbit_coupling_included": true, "bare_ionisation_energy_eV": 5.03, "bare_electron_affinity_eV": 4.64}, "film": {"formula": "Y2Ge2O7", "space_group": "P4_32_12", "lattice_lengths_A": [6.799, 6.799, 12.379], "face": "(001)", "cells_in_the_ending": 1, "outer_planes_before_relaxing": "O, O at 0.3 Å, YGeO at 0.9 Å, O at 2.5 Å (the cut goes through a plane of Y₂Ge₂O₂, and leaves it partly filled, with YGeO)", "on_the_relaxed_bare_face": "each element's outermost atom lies at a depth of 0.0 Å for O, 0.9 Å for Ge and 0.9 Å for Y", "note": "The lattice lengths are the unstrained crystal's, and the bare levels the strained film's.", "hse06_gap_eV": 5.83, "r2scan_rvv10_gap_without_spin_orbit_coupling_eV": 4.65, "spin_orbit_coupling_included": true, "bare_ionisation_energy_eV": 8.83, "bare_electron_affinity_eV": 3.0}, "fit": "1 cell of Y₂Ge₂O₇(001) on 2 of HgCdTe₂(001), with [010] along [110], in 42.5 Å² and 98 atoms; the film is strained by −4.1% and −4.1% in the plane and +2.6% along its normal", "values": {"valence_offset_eV": null, "conduction_offset_eV": null, "work_of_separation_J_per_m2": null, "shortest_distance_across_A": 2.35, "interface_dipole_eV": null, "alignment": null}, "standard_errors": {}, "definitions": {"valence_offset_eV": "The film's valence edge less the substrate's.", "conduction_offset_eV": "The film's conduction edge less the substrate's.", "work_of_separation_J_per_m2": "The energy to part the interface into two relaxed slabs, with the film still strained.", "shortest_distance_across_A": "The shortest distance between an atom of the substrate and one of the film.", "interface_dipole_eV": "How far joining raises the film's levels against the substrate's, from where a common vacuum level puts them."}, "search": ["HgCdTe₂(001) is made neutral by a partly filled outer plane, and ends, before relaxing and in 2 cells of its face, in Hg, Te₂ at 1.6 Å", "Y₂Ge₂O₇ ends, before relaxing and in one cell of its face, in O, O at 0.3 Å, YGeO at 0.9 Å, O at 2.5 Å (the cut goes through a plane of Y₂Ge₂O₂, and leaves it partly filled, with YGeO)", "HgCdTe₂'s indices are on its ordered cell's axes, and its (001) is the (100) face of its parent zincblende", "Y₂Ge₂O₇ is chiral, and the search may have laid it in either hand"], "other_endings": [], "bonding": "shortest distance across 2.35 Å (O–Hg, the film's atom first); contacts within 1.17 times their covalent radii and 0.7 Å of both atoms' shortest: Y–Te 4.7 per nm² at 3.23–3.35 Å", "structure": {"cell_A": [[4.609, 4.609, 0.0], [-4.609, 4.609, 0.0], [0.0, 0.0, 60.48]], "symbols": "Hg Te Te Cd Cd Te Te Hg Hg Te Te Cd Cd Te Te Hg Hg Te Te Cd Cd Te Te Hg Hg Te Te Cd Cd Te Te Hg O O Y Ge O O O O Y Ge O O Ge Y O O O O O Y Ge O O Ge Y O O O O O Y Ge O O Ge Y O O O O O Y Ge O O Ge Y O O O O O Y Ge O O Ge Y O O O O Ge Y O O", "substrate_atoms": 32, "positions_from_the_learned_potential_A": [[0.0, 0.0, 7.47], [0.0, 6.58, 7.58], [-0.0, 2.63, 7.59], [-2.3, 6.91, 9.28], [2.3, 6.9, 9.29], [2.32, 4.6, 10.92], [-2.32, 4.6, 10.92], [0.0, 0.0, 12.57], [0.0, 4.61, 12.57], [-0.0, 6.91, 14.21], [0.0, 2.3, 14.21], [-2.3, 6.91, 15.84], [2.3, 6.91, 15.84], [2.3, 4.61, 17.47], [-2.3, 4.61, 17.47], [0.0, 0.0, 19.12], [0.0, 4.61, 19.12], [-0.0, 6.91, 20.77], [0.0, 2.3, 20.77], [-2.3, 6.91, 22.4], [2.3, 6.91, 22.4], [2.3, 4.61, 24.03], [-2.3, 4.61, 24.03], [0.0, 0.0, 25.68], [0.0, 4.61, 25.68], [-0.09, 6.9, 27.33], [0.07, 2.31, 27.3], [2.25, 2.32, 29.09], [2.32, 6.9, 28.77], [2.56, 4.72, 30.56], [-2.52, 4.47, 30.55], [0.02, 5.03, 31.36], [1.05, 6.3, 52.68], [-2.81, 4.62, 53.01], [-0.92, 5.36, 52.33], [-2.82, 3.14, 52.06], [-1.07, 3.3, 51.57], [0.7, 7.94, 50.59], [-1.21, 5.64, 50.2], [0.54, 1.58, 49.59], [-0.08, 3.84, 49.35], [-2.41, 6.4, 49.19], [2.21, 3.49, 49.55], [-1.82, 2.77, 48.83], [1.08, 7.3, 49.0], [3.41, 5.18, 48.89], [1.06, 5.61, 48.47], [0.01, 8.18, 47.98], [-2.17, 5.71, 47.57], [-0.07, 3.7, 47.0], [-1.01, 1.09, 46.66], [1.3, 5.18, 46.09], [-1.03, 2.71, 45.98], [-2.74, 2.8, 45.91], [2.53, 3.43, 45.98], [-2.07, 6.32, 45.91], [0.1, 8.59, 45.81], [-0.45, 6.23, 45.22], [-3.14, 5.46, 44.9], [-0.36, 2.95, 44.36], [1.56, 5.1, 43.83], [4.18, 4.19, 43.49], [0.1, 6.5, 42.91], [2.56, 4.17, 42.8], [-2.13, 7.06, 42.74], [-2.76, 3.12, 42.81], [-1.05, 3.13, 42.73], [-3.31, 5.3, 42.63], [-0.95, 4.75, 42.04], [-0.18, 2.06, 41.72], [2.33, 4.84, 41.18], [0.18, 6.76, 40.66], [-3.53, 4.78, 40.31], [-1.22, 5.3, 39.73], [1.11, 7.77, 39.63], [-1.79, 3.08, 39.56], [2.16, 2.45, 39.63], [2.14, 4.16, 39.56], [-0.02, 1.89, 39.46], [0.51, 4.23, 38.89], [3.16, 5.08, 38.53], [0.52, 7.65, 37.95], [-1.64, 5.2, 37.58], [0.4, 1.66, 37.08], [-0.02, 4.02, 36.65], [-2.52, 6.28, 36.58], [2.18, 3.39, 36.7], [-1.69, 2.81, 35.98], [1.2, 7.43, 36.31], [3.27, 5.13, 36.19], [1.0, 5.75, 35.94], [0.45, 8.62, 35.28], [-1.82, 5.9, 35.02], [2.71, 4.15, 34.01], [-2.09, 7.02, 33.63], [0.12, 9.01, 33.11], [-0.61, 6.9, 32.66], [0.96, 1.84, 33.11]], "relaxed_positions_A": [[0.0, 0.0, 7.47], [0.0, 6.58, 7.58], [-0.0, 2.63, 7.59], [-2.3, 6.91, 9.28], [2.3, 6.9, 9.29], [2.32, 4.6, 10.92], [-2.32, 4.6, 10.92], [0.0, 0.0, 12.57], [0.0, 4.61, 12.57], [0.0, 6.91, 14.21], [0.0, 2.3, 14.21], [-2.3, 6.91, 15.84], [2.3, 6.91, 15.84], [2.3, 4.61, 17.47], [-2.3, 4.61, 17.47], [0.0, 0.0, 19.12], [0.0, 4.61, 19.12], [0.0, 6.91, 20.77], [0.0, 2.3, 20.77], [-2.3, 6.91, 22.4], [2.3, 6.91, 22.4], [2.3, 4.61, 24.03], [-2.3, 4.61, 24.03], [0.0, 0.0, 25.68], [0.0, 4.61, 25.68], [-0.09, 6.9, 27.33], [0.07, 2.32, 27.29], [2.25, 2.32, 29.1], [2.32, 6.9, 28.78], [2.56, 4.72, 30.57], [-2.52, 4.47, 30.55], [0.02, 5.04, 31.37], [1.05, 6.29, 52.67], [-2.81, 4.61, 53.0], [-0.92, 5.36, 52.32], [-2.82, 3.14, 52.05], [-1.07, 3.3, 51.56], [0.71, 7.93, 50.58], [-1.21, 5.63, 50.19], [0.54, 1.57, 49.58], [-0.08, 3.83, 49.34], [-2.4, 6.39, 49.18], [2.21, 3.49, 49.54], [-1.82, 2.77, 48.82], [1.08, 7.29, 48.99], [3.41, 5.17, 48.89], [1.06, 5.6, 48.46], [0.02, 8.17, 47.97], [-2.17, 5.7, 47.56], [-0.07, 3.7, 46.99], [-1.0, 1.09, 46.66], [1.3, 5.18, 46.08], [-1.03, 2.71, 45.97], [-2.74, 2.79, 45.9], [2.53, 3.42, 45.97], [-2.06, 6.32, 45.9], [0.1, 8.58, 45.8], [-0.45, 6.22, 45.21], [-3.14, 5.45, 44.89], [-0.36, 2.94, 44.35], [1.56, 5.09, 43.82], [4.19, 4.19, 43.48], [0.1, 6.49, 42.9], [2.56, 4.16, 42.79], [-2.12, 7.06, 42.73], [-2.76, 3.11, 42.8], [-1.04, 3.13, 42.73], [-3.31, 5.29, 42.62], [-0.95, 4.75, 42.03], [-0.18, 2.06, 41.71], [2.33, 4.84, 41.17], [0.18, 6.76, 40.65], [-3.52, 4.77, 40.3], [-1.22, 5.3, 39.72], [1.11, 7.76, 39.62], [-1.78, 3.07, 39.55], [2.16, 2.44, 39.62], [2.15, 4.15, 39.55], [-0.02, 1.89, 39.45], [0.51, 4.23, 38.88], [3.16, 5.08, 38.53], [0.52, 7.65, 37.94], [-1.65, 5.18, 37.58], [0.4, 1.65, 37.08], [-0.02, 4.01, 36.64], [-2.52, 6.27, 36.58], [2.18, 3.38, 36.7], [-1.69, 2.8, 35.98], [1.2, 7.43, 36.31], [3.26, 5.12, 36.19], [1.0, 5.74, 35.94], [0.46, 8.62, 35.28], [-1.82, 5.9, 35.0], [2.71, 4.16, 34.01], [-2.09, 7.03, 33.63], [0.12, 9.03, 33.11], [-0.61, 6.91, 32.65], [0.95, 1.85, 33.12]], "largest_force_eV_per_A": 0.014}, "notes_on_the_results": {"warnings": ["HgCdTe₂'s bare levels, and so the dipole, are those of its partly filled plane, and may be far from a real surface's. So may the line-up, where the crystals hardly bond.", "In the slab of Y₂Ge₂O₇, the elements' potentials have shifted from the bulk's by amounts that differ by 0.61 eV, and their mean places its edges.", "Y₂Ge₂O₇'s bare levels, and so the dipole, are those of its partly filled plane, and may be far from a real surface's. So may the line-up, where the crystals hardly bond.", "The joined cell has rearranged, moving an atom of O in Y₂Ge₂O₇ by 1.5 Å, and another search could end elsewhere.", "Alone, the slab of HgCdTe₂ has rearranged, moving an atom of Hg by 1.5 Å. Its bare levels are that slab's, and the work is measured against it.", "Alone, the slab of Y₂Ge₂O₇ has rearranged, moving an atom of O by 2.6 Å. Its bare levels are that slab's, and the work is measured against it.", "The joined cell is the search's own, and wasn't started again from the lower bare film, so it may not be the lowest. A lower one would have a higher work, and could have another line-up and dipole.", "The comparison with measurements had each search's own bare slabs and joined cell, so it doesn't test a work that is found this way.", "The comparison with measurements had no search of the whole zone, and took every spin–orbit shift from r²SCAN, so it doesn't test how the edges of HgCdTe₂ are found here."], "why_null": "Values of valence_offset_eV, conduction_offset_eV, work_of_separation_J_per_m2, interface_dipole_eV and alignment that aren't known to be sound are left out."}, "run_times": ["structure search with the learned potential PET-MAD and D3 (98 atoms): 366 s on 16 vCPUs (AMD EPYC).", "r²SCAN+rVV10 potentials and edges of a bulk crystal in our DFT code, 2 runs (4 to 44 atoms): 4 to 14 s each on 16 vCPUs (AMD EPYC).", "HSE06 band edges of a bulk crystal in our DFT code (4 atoms): 8 s on 16 vCPUs (AMD EPYC).", "HSE06 band edges of a bulk crystal in our DFT code (44 atoms): 17 s on 60 vCPUs (AMD EPYC).", "r²SCAN+rVV10 relaxation of a slab in our DFT code, 3 runs (32 to 98 atoms): 56 to 428 s each on 16 vCPUs (Intel Xeon).", "r²SCAN+rVV10 single point of a slab in our DFT code, 3 runs (32 to 98 atoms): 35 to 270 s each on 16 vCPUs (Intel Xeon).", "r²SCAN+rVV10 relaxation of the film that starts from the table's slab in our DFT code (66 atoms): 563 s on 16 vCPUs (Intel Xeon).", "r²SCAN+rVV10 single point of the film that starts from the table's slab in our DFT code (66 atoms): 105 s on 16 vCPUs (Intel Xeon).", "HSE06 band edges of HgCdTe₂, at listed points and over the zone, in our DFT code (4 atoms): 13 s on 16 vCPUs (AMD EPYC).", "HSE06 band edges of HgCdTe₂ over the zone, without and with spin–orbit coupling, each started from r²SCAN, in our DFT code (4 atoms): 36 s on 16 vCPUs (Intel Xeon).", "HSE06 band edges of Y₂Ge₂O₇, at listed points and over the zone, in our DFT code (44 atoms): 32 s on 16 vCPUs (AMD EPYC)."]}